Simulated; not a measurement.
{"formula": "NaTlRaO3", "space_group": "C2/c", "property": "orbital make-up of the electronic states", "method": {"name": "r²SCAN, with Löwdin's projections of the states", "program": "our DFT code", "known_error": "In our tests on 61 crystals, our DFT code and VASP agreed within 0.05 eV on a centre and 1 point on a share nine times in ten, but another choice of orbitals often changes a share by 10 to 60% of itself, and typically moves a centre by 0.1 eV, or by 0.3 for an early metal's d and 0.7 for a metal's p."}, "notes": ["Our DFT code projects the states on free atoms' orbitals, made orthogonal by Löwdin's method, and our own script averages over energy, so counts and shares are approximate.", "A shell's centre is the mean energy of the middle 80% of its filled states, over all its element's atoms, and its marks are the means around their 10% and 90% points. Its count includes its share of the bonds, so a formally empty shell has one too.", "What a shell has below the lowest energy that is counted, as in the 2s bands of N, O and F, is left out, so its count can be short.", "Energies are from the valence-band top, and states are counted down to −12 eV, or −17 for Tl 6s. A shell may have gaps between its marks, so its centre is a mean and needn't be a level. Weight in a distant band can pull a mark far out, and the centre too.", "The shares of the highest filled and the lowest empty state are means over any states that are degenerate with them. Those within 0.3 eV can differ, since a flatter band nearby can outweigh that state.", "The empty d shell of Ra is projected on for the shares, and not for the counts.", "The d shell of Ra is wide enough to take in part of the neighbours' states, so its weight in the filled states can be too high.", "These states are calculated without spin–orbit coupling, which would split Tl 6p.", "The remaining notes are on the crystal's structure and ground state.", "Nearly all the compounds of Ra from which the hull is built are copies of like elements' compounds, so a missing competing phase is likelier than usual.", "The gap in r²SCAN is typically 20 to 30% too narrow, by our tests."], "caution": "Some of these results are doubtful; see the notes after them.", "structure": {"cell": {"a": 5.938, "b": 11.818, "c": 5.96, "beta": 103.17}, "sites": [["Na", "4e", 0, 0.0614, 0.25], ["Tl", "4e", 0, 0.4402, 0.25], ["Ra", "4e", 0, 0.7547, 0.25], ["O", "4e", 0, 0.2578, 0.25], ["O", "8f", 0.2338, 0.4425, 0.9899]], "relaxed_in": "r²SCAN", "starting_structure": "a guess, made by putting other elements into another crystal's structure, with its cell estimated from like compounds, by learned potentials and a fit to DFT's volumes"}, "values": {"filled_shells": {"Tl 6s": {"electrons_per_atom": 0.9, "centre_eV": -5.01, "lower_mark_eV": -5.7, "upper_mark_eV": -4.8}, "Tl 6p": {"electrons_per_atom": 0.9, "centre_eV": -2.41, "lower_mark_eV": -6.9, "upper_mark_eV": -1.3}, "O 2p": {"electrons_per_atom": 5.1, "centre_eV": -1.31, "lower_mark_eV": -3.9, "upper_mark_eV": -0.3}}, "shares_within_0.3_eV_of_the_valence_band_top_percent": {"O 2p": 92, "Ra 6d": 1, "the rest": 7}, "shares_within_0.3_eV_of_the_conduction_band_bottom_percent": {"O 2p": 34, "Tl 6s": 14, "Ra 6d": 3, "the rest": 49}, "shares_of_the_highest_filled_state_percent": {"O 2p": 93, "the rest": 7}, "shares_of_the_lowest_empty_state_percent": {"O 2p": 29, "Tl 6s": 13, "Ra 6d": 2, "the rest": 56}}, "ground_state": {"method": "r²SCAN", "program": "our DFT code", "energy_above_hull_meV_per_atom": 0, "magnetic_order": "none"}, "notes_on_the_results": {"notes": ["The rest of the states lies in shells that aren't named, such as most elements' outer s, or in no orbital, as between the atoms. At the conduction-band bottom it is so large that the named shells are a poor description. Most metals' empty p shells aren't projected on, so their neighbours' counts and shares take in part of that weight."]}, "run_times": {"this_property": ["Our DFT code, r²SCAN single point with density of states, 2 runs (12 atoms, 5×5×5 k-mesh, 1,210-point k-mesh for the density of states): 19 to 50 s each on 16 vCPUs.", "Of these, the runs added for the analysis of the shells (methods run: r²SCAN) used 5.1 vCPU-minutes.", "Of these, the runs added for the analysis of the band edges (methods run: r²SCAN) used 13 vCPU-minutes.", "A calculation may also rest on runs that weren't added for it."]}}